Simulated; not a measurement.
{"property": "nucleation of a metal on a surface: a small cluster, flat against heaped", "metal": "Ag", "atoms": 4, "substrate": "α-cristobalite SiO₂(101) with 4.9 F per nm²", "series": ["Ag clusters on α-cristobalite SiO₂(101) with 4.9 F per nm², by the number of atoms", "Clusters of 4 atoms on α-cristobalite SiO₂(101) with 4.9 F per nm², by the metal", "Clusters of 4 Ag atoms, by the substrate"], "slab": "The slab was cut from the bulk crystal, with two sheets of tetrahedra. Its lowest layers are held at the bulk's places, and their cut bonds are capped with H. Its top was annealed with the learned potential PET-MAD-S 1.6, and r²SCAN+rVV10 then chose among several forms. Its cell has 104 atoms.", "method": "Plane-wave PAW DFT, with a dipole correction, a 2×2 k-mesh and 0.03 eV of Gaussian smearing, from which the energies are extrapolated to none. r²SCAN+rVV10 (cutoff 570 eV) chose the structures. PBEsol (510 eV) and rev-vdW-DF2 (510 eV) relaxed those again wherever they give a value, with no wider search. All are on r²SCAN+rVV10's lattice. HSE06+D3(BJ) (510 eV) gives single points on r²SCAN+rVV10's structures. In the DFT code each final energy had a search for lower electronic states with collinear spins, which doesn't try every magnetic order. There is no spin–orbit, zero-point or thermal term, and no vibrations were calculated. The free atom is in each method's lowest state, which needn't be the real atom's.", "search": "The learned potentials PET-MAD-S v1.6.0 and PET-OMat-S v1.0.0 (with D3) and a third one relaxed 450 random, grown and altered starts, and any that split or came within 4.3 Å of its periodic image was dropped. r²SCAN+rVV10 at 450 eV on a 1×1 k-mesh shifted off Γ began to relax 19 of their low structures, and went on with 8, of which 4 had the full settings. A potential also chose some of the relaxations' steps, but every structure here ends on DFT's own forces (at most 0.06 eV/Å, or 0.08 in the other relaxed methods).", "definitions": "A cluster is heaped if an atom sits on top of others, or stands over 1.2 Å above one and clearly further from the slab, so an upright one counts. Any other is called flat, and can be tilted, puckered or even three-dimensional. Either may be a saddle. One under which a bond of the slab has parted counts apart, as reacted. Reactions, alloying and defects weren't searched for. But for their difference, the energies are of the lower of flat and heaped, and a positive binding is a gain.", "known_errors": "This method missed our own marks against measurements. In r²SCAN+rVV10, dimers' binding on metals had a median error of 47% (0.09 eV; always guessing the measured median gives 34%), too strong in 6 of 14, with the right sign in 10 of 11 changes over 0.1 eV. Lone atoms' binding, nearly all on metals, had a median error of 26% (0.53 eV; always guessing the measured median gives 15%), too strong in 21 of 26, with the right sign in 48 of 62 changes over 0.1 eV. Whether the flat cluster of six is the lower gave the observed wetting in 50 of 59 pairs, and wrongly said 'wets' in 9 and 'does not wet' in 0, while guessing that metals alone are wetted gets 50. No nitride, silica or passivated face was among these. A search of twice the effort from another seed, on 25 random pairs of this sort, ended over 0.1 eV lower for 8 of 129 structures and as much higher for 1 (by at most 1.2 eV, or 11% of that one's binding against free atoms). It found 6 forms that the first hadn't, and missed 3. With a denser mesh (and a metal one layer thicker) or a wider sheet, the binding per atom of 12 clusters of four against free atoms moved by at most 0.09 eV (2%). Heaped less flat moved by at most 0.11 eV (10% of its mean size), but for one case whose new search missed the lowest heap, by 2.0 eV.", "energies_eV": {"heaped less flat, for the whole cluster (positive if flat is lower)": {"r²SCAN+rVV10": 0.03, "PBEsol": -0.01, "rev-vdW-DF2": 0.02, "HSE06+D3(BJ)": 0.03}, "binding per atom, against lone adatoms": {"r²SCAN+rVV10": 1.2, "PBEsol": 1.34, "rev-vdW-DF2": 1.13, "HSE06+D3(BJ)": 1.02}, "binding of the last atom, against a lone adatom": {"r²SCAN+rVV10": 2.07, "PBEsol": 2.27, "rev-vdW-DF2": 1.96}, "energy per atom over the bulk metal": {"r²SCAN+rVV10": 1.73, "PBEsol": 1.69, "rev-vdW-DF2": 1.48}, "binding per atom, against free atoms": {"r²SCAN+rVV10": 1.45, "PBEsol": 1.4, "rev-vdW-DF2": 1.28, "HSE06+D3(BJ)": 1.27}, "binding against two clusters, of 2 and 2 atoms": {"r²SCAN+rVV10": 1.27, "PBEsol": 1.38, "rev-vdW-DF2": 1.03, "HSE06+D3(BJ)": 1.07}}, "agreement_on_the_sign": {"heaped less flat, for the whole cluster (positive if flat is lower)": "too close to tell, as a value is within 0.05 eV of zero", "binding per atom, against lone adatoms": "all 4 methods agree"}, "structures_in_r²SCAN+rVV10": {"surface_cell_ang": [[12.86, 0.0], [-2.05, 12.69]], "flat": {"shape": "planar", "raised_atoms": 0, "distances_between_neighbours_ang": [2.57, 2.69, 2.7, 2.7, 2.7], "each_atom's_nearest_in_the_slab_ang": ["F 2.63", "F 3.09", "F 2.63", "F 3.18, O 3.26, Si 3.58"], "heights_over_the_clean_slab's_highest_atom_but_H_ang": [1.52, 1.68, 1.64, 1.37], "largest_move_of_a_slab_atom_but_H_ang": 0.15, "bader_charge_e": 0.12, "atoms'_Hirshfeld_moments_muB": [0.0, 0.0, 0.0, 0.0], "moment_of_the_cell_muB": 0.0, "highest_filled_and_lowest_empty_level_on_the_mesh_from_the_vacuum_eV": [-4.5, -3.16], "binding_within_the_cluster_lifted_off_and_frozen_eV": 5.04, "binding_of_that_frozen_cluster_to_the_slab_eV": 0.75, "distance_to_its_periodic_image_ang": 8.7, "atoms_from_its_middle_ang": ["Ag 1.09 0.68 -0.04", "Ag -1.25 2.01 0.13", "Ag -1.09 -0.68 0.09", "Ag 1.25 -2.01 -0.18"], "nearest_slab_atoms_ang": ["F -2.89 -1.64 -1.56", "F 2.74 1.05 -2.05", "F -1.10 4.21 -2.03", "O -1.38 -0.12 -2.98", "F 0.85 -4.84 -1.55", "O 2.36 -3.30 -2.96"]}, "heaped": {"shape": "planar", "raised_atoms": 1, "distances_between_neighbours_ang": [2.57, 2.68, 2.69, 2.69, 2.7], "each_atom's_nearest_in_the_slab_ang": ["O 2.57", "F 3.11", "F 3.21", "F 3.06"], "heights_over_the_clean_slab's_highest_atom_but_H_ang": [0.94, 2.38, 1.46, 1.75], "largest_move_of_a_slab_atom_but_H_ang": 0.16, "bader_charge_e": 0.1, "atoms'_Hirshfeld_moments_muB": [0.0, 0.0, 0.0, 0.0], "moment_of_the_cell_muB": 0.0, "highest_filled_and_lowest_empty_level_on_the_mesh_from_the_vacuum_eV": [-4.43, -3.18], "binding_within_the_cluster_lifted_off_and_frozen_eV": 5.04, "binding_of_that_frozen_cluster_to_the_slab_eV": 0.72, "distance_to_its_periodic_image_ang": 8.3, "atoms_from_its_middle_ang": ["Ag -1.04 -0.35 -0.69", "Ag 0.99 0.33 0.74", "Ag 0.85 -2.20 -0.17", "Ag -0.81 2.22 0.11"], "nearest_slab_atoms_ang": ["O -2.08 -0.22 -3.04", "F -3.54 -1.72 -1.62", "F -1.81 4.06 -2.11", "F 2.06 0.90 -2.12", "F 0.14 -4.97 -1.63", "O 1.67 -3.44 -3.04"]}}, "states_in_HSE06+D3(BJ)": {"flat": {"moment_of_the_cell_muB": 0.0, "highest_filled_and_lowest_empty_level_on_the_mesh_from_the_vacuum_eV": [-4.53, -2.85]}, "heaped": {"moment_of_the_cell_muB": 0.0, "highest_filled_and_lowest_empty_level_on_the_mesh_from_the_vacuum_eV": [-4.46, -2.88]}, "clean slab": {"band_edges_from_the_vacuum_on_a_2x2_mesh_through_Gamma_eV": [-10.29, -2.06]}, "D3's_part_of_heaped_less_flat_which_can_jump_with_coordination_eV": 0.02}, "lone_adatom": {"binding_against_the_free_atom_eV": {"r²SCAN+rVV10": 0.24, "PBEsol": 0.05, "rev-vdW-DF2": 0.15, "HSE06+D3(BJ)": 0.25}, "in_r²SCAN+rVV10": {"each_atom's_nearest_in_the_slab_ang": ["O 3.20, F 3.37, O 3.38, O 3.39, O 3.48, F 3.50"], "heights_over_the_clean_slab's_highest_atom_but_H_ang": [0.77], "largest_move_of_a_slab_atom_but_H_ang": 0.02, "bader_charge_e": 0.07, "atoms'_Hirshfeld_moments_muB": [0.8], "moment_of_the_cell_muB": 1.0, "highest_filled_and_lowest_empty_level_on_the_mesh_from_the_vacuum_eV": [-5.0, -3.79]}}, "free_atom's_unpaired_electrons": {"r²SCAN+rVV10": 1.0, "PBEsol": 1.0, "rev-vdW-DF2": 1.0, "HSE06+D3(BJ)": 1.0}, "bulk_metal_cohesive_energy_eV": {"r²SCAN+rVV10": 3.17, "PBEsol": 3.09, "rev-vdW-DF2": 2.77}, "clean_slab_in_r²SCAN+rVV10": {"band_edges_from_the_vacuum_on_a_2x2_mesh_through_Gamma_eV": [-9.39, -2.32]}, "other_runs": "Those of the lone adatom, the clean slab and the other references are in this pair's record of two atoms, and each smaller cluster's in its own.", "run_times": ["relaxations with a learned potential, and not DFT, 5 runs (108 atoms): 1 to 16 s each on one shared H100.", "search for a cluster's structures on the learned potential PET-MAD-S v1.6.0 (108 atoms): 589 s on 8 vCPUs (AMD EPYC).", "search for a cluster's structures on the learned potential PET-OMat-S v1.0.0 (108 atoms): 626 s on 8 vCPUs (AMD EPYC).", "r²SCAN+rVV10 points of a first look at a cluster, in the DFT code, 8 runs (108 atoms): 86 to 326 s each on 8 vCPUs (AMD EPYC, AMD EPYC 9755, Intel Xeon).", "r²SCAN+rVV10 points of a first look at a cluster (first steps chosen on PET-MAD-S v1.6.0, corrected to them), in the DFT code, 4 runs (108 atoms): 114 to 299 s each on 8 vCPUs (AMD EPYC, Intel Xeon).", "r²SCAN+rVV10 points of a first look at a cluster (first steps chosen on PET-OMat-S v1.0.0, corrected to them), in the DFT code, 7 runs (108 atoms): 128 to 325 s each on 8 vCPUs (AMD EPYC, AMD EPYC 9755, Intel Xeon).", "r²SCAN+rVV10 points that relax a cluster, in the DFT code, 5 runs (108 atoms): 90 to 221 s each on 8 vCPUs (AMD EPYC, AMD EPYC 9755, Intel Xeon).", "r²SCAN+rVV10 points that relax a cluster (first steps chosen on PET-OMat-S v1.0.0, corrected to them), in the DFT code (108 atoms): 280 s on 8 vCPUs (AMD EPYC 9755).", "r²SCAN+rVV10 points that relax a cluster (first steps chosen on PET-MAD-S v1.6.0, corrected to them), in the DFT code, 2 runs (108 atoms): 149 to 159 s each on 8 vCPUs (Intel Xeon).", "r²SCAN+rVV10 points that relax a cluster, with the search for lower states, in the DFT code, 2 runs (108 atoms): 460 to 553 s each on 16 vCPUs (Intel Xeon, Intel Xeon 6975P-C).", "r²SCAN+rVV10 points that relax a cluster, with the search for lower states (first steps chosen on PET-MAD-S v1.6.0, corrected to them), in the DFT code, 2 runs (108 atoms): 461 to 662 s each on 16 vCPUs (AMD EPYC 9755, Intel Xeon 6975P-C).", "PBEsol points that relax a cluster, with the search for lower states, in the DFT code (108 atoms): 103 s on 16 vCPUs (AMD EPYC).", "rev-vdW-DF2 points that relax a cluster, with the search for lower states, in the DFT code (108 atoms): 275 s on 16 vCPUs (Intel Xeon Platinum 8488C).", "HSE06+D3(BJ) single point of a cluster on its slab, with the search for lower states, in the DFT code, 2 runs (108 atoms): 1,559 to 2,015 s each on 32 vCPUs (AMD EPYC 9755).", "r²SCAN+rVV10 single points of a cluster lifted off its slab, with the search for lower states, in the DFT code, 2 runs (4 atoms): 117 to 255 s each on 8 vCPUs (AMD EPYC 9755).", "PBEsol points that relax a cluster, with the search for lower states (first steps chosen on PET-MAD-S v1.6.0, corrected to them), in the DFT code (108 atoms): 293 s on 16 vCPUs (Intel Xeon).", "rev-vdW-DF2 points that relax a cluster, with the search for lower states (first steps chosen on PET-MAD-S v1.6.0, corrected to them), in the DFT code (108 atoms): 220 s on 16 vCPUs (Intel Xeon 6975P-C)."]}